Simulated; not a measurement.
{"series": "added HX (8.6 per nm², or 4/3 for each (1×1) cell of the unreconstructed face), on AlN(10-10), with one NH₂ on each top Al and one H on each top N", "what_changes": "the halogen X", "about": "These values are gathered from the members' own records, and the series may have further members that aren't given here. A pair of members is compared in the methods that have both. The methods disagree on it if two put it in opposite orders, each by more than any stated margin, and it's otherwise too close to tell if one is within that margin. Signs are counted likewise. A percentage is null where the mean size is within the margin. Agreement between methods doesn't show that they're right.", "quantities": [{"quantity": "the mean energy of HX(g) → HX(surface, split or whole), in eV", "methods_and_checks": ["r²SCAN+rVV10, on the lowest structures that a search on learned potentials and DFT's relaxations found. A mean or a change counts from the starting surface. RPBE, rev-vdW-DF2 and HSE06 are single points on the r²SCAN+rVV10 structures and lattice, and of those only rev-vdW-DF2 has dispersion. The cell keeps the untreated lattice, so a modified layer can be strained. Energies have no zero-point, thermal or spin–orbit terms, and none is a barrier. These values haven't been checked against measurements."], "members": [{"member": "F", "note": "Back bonds broken in the cell: 6 (2 of them to the starting surface's bridging OH, NHₓ or F). Added atoms that lie beneath a neighbour, other than H on N, O or a halogen: 4. Atoms other than H, N, O, S and halogens that lie over 1.2 Å from the starting places that they best match: 2 Al (up to 4.7 Å; 2 lifted by over 1.5 Å, and at most 3.3). Still whole: 0 of the 8 HF. New bonds to the starting surface's terminal groups aren't counted, though those can take part. Formed, and still on the surface: 4 NH₃ (4 bonded to an atom of the surface).", "r²SCAN+rVV10": -1.83, "RPBE": -1.42, "rev-vdW-DF2": -1.67, "HSE06": -1.62}, {"member": "Cl", "note": "Back bonds broken in the cell: 6 (2 of them to the starting surface's bridging OH, NHₓ or F). Added atoms that lie beneath a neighbour, other than H on N, O or a halogen: 4. Atoms other than H, N, O, S and halogens that lie over 1.2 Å from the starting places that they best match: 2 Al (up to 4.7 Å; 2 lifted by over 1.5 Å, and at most 3.6). Still whole: 0 of the 8 HCl. New bonds to the starting surface's terminal groups aren't counted, though those can take part. Formed, and still on the surface: 4 NH₃ (4 bonded to an atom of the surface).", "r²SCAN+rVV10": -1.49, "RPBE": -0.94, "rev-vdW-DF2": -1.36, "HSE06": -1.25}], "agreement": {"margin": 0.03, "all methods": {"on_each_member's_sign": {"agree": 2, "disagree": 0}, "on_each_pair's_order": {"agree": 1, "disagree": 0}}, "RPBE against r²SCAN+rVV10": {"on_each_member's_sign": {"agree": 2, "disagree": 0}, "on_each_pair's_order": {"agree": 1, "disagree": 0}, "mean_difference": 0.48, "mean_absolute_difference_as_percent_of_the_mean_size": 28.9, "mean_absolute_difference_in_changes_between_members_as_percent_of_their_mean_size": 41.2}, "rev-vdW-DF2 against r²SCAN+rVV10": {"on_each_member's_sign": {"agree": 2, "disagree": 0}, "on_each_pair's_order": {"agree": 1, "disagree": 0}, "mean_difference": 0.145, "mean_absolute_difference_as_percent_of_the_mean_size": 8.7, "mean_absolute_difference_in_changes_between_members_as_percent_of_their_mean_size": 8.8}, "HSE06 against r²SCAN+rVV10": {"on_each_member's_sign": {"agree": 2, "disagree": 0}, "on_each_pair's_order": {"agree": 1, "disagree": 0}, "mean_difference": 0.225, "mean_absolute_difference_as_percent_of_the_mean_size": 13.6, "mean_absolute_difference_in_changes_between_members_as_percent_of_their_mean_size": 8.8}}}, {"quantity": "the rise of the vacuum level over the slab's inside, in eV", "methods_and_checks": ["r²SCAN+rVV10, on the lowest structures that a search on learned potentials and DFT's relaxations found. A mean or a change counts from the starting surface. RPBE, rev-vdW-DF2 and HSE06 are single points on the r²SCAN+rVV10 structures and lattice, and of those only rev-vdW-DF2 has dispersion. The cell keeps the untreated lattice, so a modified layer can be strained. Energies have no zero-point, thermal or spin–orbit terms, and none is a barrier. These values haven't been checked against measurements. A rebuilt layer's shift of levels depends on the structure that its search ended in, which all the methods share. In 76 such layers a second search moved it by a mean 22% (0.24 eV) in r²SCAN+rVV10, and by up to 2 eV, with a change of sign. It moved 78 plain overlayers' shifts by a mean 4%, and seven of those by 0.05 to 0.5 eV."], "members": [{"member": "F", "r²SCAN+rVV10": -0.21, "RPBE": -0.19, "rev-vdW-DF2": -0.2, "HSE06": -0.18}, {"member": "Cl", "r²SCAN+rVV10": 1.14, "RPBE": 1.12, "rev-vdW-DF2": 1.1, "HSE06": 1.17}], "agreement": {"margin": 0.03, "all methods": {"on_each_member's_sign": {"agree": 2, "disagree": 0}, "on_each_pair's_order": {"agree": 1, "disagree": 0}}, "RPBE against r²SCAN+rVV10": {"on_each_member's_sign": {"agree": 2, "disagree": 0}, "on_each_pair's_order": {"agree": 1, "disagree": 0}, "mean_difference": 0.0, "mean_absolute_difference_as_percent_of_the_mean_size": 3.0, "mean_absolute_difference_in_changes_between_members_as_percent_of_their_mean_size": 3.0}, "rev-vdW-DF2 against r²SCAN+rVV10": {"on_each_member's_sign": {"agree": 2, "disagree": 0}, "on_each_pair's_order": {"agree": 1, "disagree": 0}, "mean_difference": -0.015, "mean_absolute_difference_as_percent_of_the_mean_size": 3.7, "mean_absolute_difference_in_changes_between_members_as_percent_of_their_mean_size": 3.7}, "HSE06 against r²SCAN+rVV10": {"on_each_member's_sign": {"agree": 2, "disagree": 0}, "on_each_pair's_order": {"agree": 1, "disagree": 0}, "mean_difference": 0.03, "mean_absolute_difference_as_percent_of_the_mean_size": 4.4, "mean_absolute_difference_in_changes_between_members_as_percent_of_their_mean_size": 0.0}}}, {"quantity": "the energy to take off NH₃(g), in eV", "methods_and_checks": ["r²SCAN+rVV10. Each value is one local removal from the lowest structure that a search found, with ligands from within 5 Å. What stays behind was only relaxed, so a value is an upper bound, and can jump by several eV between members with the atom that was within reach and how well its hole heals. All the methods share those structures, so their agreement doesn't make such a jump a trend in etching. None has been checked against a measurement. RPBE, rev-vdW-DF2 and HSE06 are single points on the r²SCAN+rVV10 structures and lattice, and of those only rev-vdW-DF2 has dispersion. The cell keeps the untreated lattice, so a modified layer can be strained. Energies have no zero-point, thermal or spin–orbit terms, and none is a barrier."], "members": [{"member": "F", "note": "Bonds cut: 1 Al–N. It had 3 of its 3 ligands already.", "r²SCAN+rVV10": 1.11, "RPBE": 0.57, "rev-vdW-DF2": 0.99, "HSE06": 0.85}, {"member": "Cl", "note": "Bonds cut: 1 Al–N. It had 3 of its 3 ligands already. With the rest in its lowest known form it would be 1.12 eV in r²SCAN+rVV10.", "r²SCAN+rVV10": 1.38, "RPBE": 0.6, "rev-vdW-DF2": 1.24, "HSE06": 1.06}], "agreement": {"margin": 0.03, "all methods": {"on_each_member's_sign": {"agree": 2, "disagree": 0}, "on_each_pair's_order": {"agree": 0, "disagree": 0, "too_close_to_tell": 1}}, "RPBE against r²SCAN+rVV10": {"on_each_member's_sign": {"agree": 2, "disagree": 0}, "on_each_pair's_order": {"agree": 0, "disagree": 0, "too_close_to_tell": 1}, "mean_difference": -0.66, "mean_absolute_difference_as_percent_of_the_mean_size": 53.0, "mean_absolute_difference_in_changes_between_members_as_percent_of_their_mean_size": 88.9}, "rev-vdW-DF2 against r²SCAN+rVV10": {"on_each_member's_sign": {"agree": 2, "disagree": 0}, "on_each_pair's_order": {"agree": 1, "disagree": 0}, "mean_difference": -0.13, "mean_absolute_difference_as_percent_of_the_mean_size": 10.4, "mean_absolute_difference_in_changes_between_members_as_percent_of_their_mean_size": 7.4}, "HSE06 against r²SCAN+rVV10": {"on_each_member's_sign": {"agree": 2, "disagree": 0}, "on_each_pair's_order": {"agree": 1, "disagree": 0}, "mean_difference": -0.29, "mean_absolute_difference_as_percent_of_the_mean_size": 23.3, "mean_absolute_difference_in_changes_between_members_as_percent_of_their_mean_size": 22.2}}}, {"quantity": "the energy to take off AlX₃(g), in eV", "methods_and_checks": ["r²SCAN+rVV10. Each value is one local removal from the lowest structure that a search found, with ligands from within 5 Å. What stays behind was only relaxed, so a value is an upper bound, and can jump by several eV between members with the atom that was within reach and how well its hole heals. All the methods share those structures, so their agreement doesn't make such a jump a trend in etching. None has been checked against a measurement. RPBE, rev-vdW-DF2 and HSE06 are single points on the r²SCAN+rVV10 structures and lattice, and of those only rev-vdW-DF2 has dispersion. The cell keeps the untreated lattice, so a modified layer can be strained. Energies have no zero-point, thermal or spin–orbit terms, and none is a barrier."], "members": [{"member": "F", "note": "Bonds cut: 3 Al–N. It had 3 of its 3 ligands already.", "r²SCAN+rVV10": 4.64, "RPBE": 2.85, "rev-vdW-DF2": 4.11, "HSE06": 3.83}, {"member": "Cl", "note": "Bonds cut: 3 Al–N. It had 3 of its 3 ligands already.", "r²SCAN+rVV10": 3.92, "RPBE": 1.46, "rev-vdW-DF2": 3.5, "HSE06": 2.87}], "agreement": {"margin": 0.03, "all methods": {"on_each_member's_sign": {"agree": 2, "disagree": 0}, "on_each_pair's_order": {"agree": 1, "disagree": 0}}, "RPBE against r²SCAN+rVV10": {"on_each_member's_sign": {"agree": 2, "disagree": 0}, "on_each_pair's_order": {"agree": 1, "disagree": 0}, "mean_difference": -2.12, "mean_absolute_difference_as_percent_of_the_mean_size": 49.6, "mean_absolute_difference_in_changes_between_members_as_percent_of_their_mean_size": 93.1}, "rev-vdW-DF2 against r²SCAN+rVV10": {"on_each_member's_sign": {"agree": 2, "disagree": 0}, "on_each_pair's_order": {"agree": 1, "disagree": 0}, "mean_difference": -0.475, "mean_absolute_difference_as_percent_of_the_mean_size": 11.1, "mean_absolute_difference_in_changes_between_members_as_percent_of_their_mean_size": 15.3}, "HSE06 against r²SCAN+rVV10": {"on_each_member's_sign": {"agree": 2, "disagree": 0}, "on_each_pair's_order": {"agree": 1, "disagree": 0}, "mean_difference": -0.93, "mean_absolute_difference_as_percent_of_the_mean_size": 21.7, "mean_absolute_difference_in_changes_between_members_as_percent_of_their_mean_size": 33.3}}}]}